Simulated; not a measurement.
{"material": "amorphous Al₇₄Si₁₉Ti₇ oxide", "family": "silicate, aluminate and oxynitride glasses", "design": {"Al": 74, "Mg": 0, "Sr": 0, "La": 0, "Y": 0, "Sc": 0, "Ta": 0, "Ti": 7, "nitrogen": 0}, "nominal_atomic_percent": {"Al": 28.14, "Si": 7.22, "Ti": 2.66, "O": 61.98}, "method": "One small cell of this glass, which a learned potential quenched from the melt. r²SCAN in the DFT code relaxed the atoms without spin, in a cell whose volume the potential had set, and HSE06 was run on the result. A gap lies between a cell's highest filled and lowest empty levels at Γ, so tail and defect states count. The formation energy is from the elements' crystals and O₂ and N₂ molecules, with no correction. The quench is many orders of magnitude faster than any real melt's, and the glass has no hydrogen or pores, so a deposited film may be denser or lighter. This composition may crystallise or unmix when it is really melted.", "check_against_measurements": "None of these values has been checked against measurements.", "atoms_in_the_cell": {"Al": 22, "O": 49, "Si": 6, "Ti": 2}, "shows_crystalline_order": false, "formation_energy_ev_per_atom": -3.07, "r2scan_gap_ev": 3.368, "hse06_gap_ev": 4.761, "relaxation": {"converged": true, "steps": 7, "energy_change_ev": -0.093, "largest_force_left_ev_per_angstrom": 0.027}, "structure_from_the_learned_potential": {"cubic_cell_side_angstrom": 9.882, "positions_angstrom": {"Al": [[4.674, 5.448, 1.406], [1.475, 8.503, 0.858], [9.388, 7.797, 6.965], [4.894, 6.383, 4.621], [3.407, 0.736, 9.247], [8.197, 8.297, 1.247], [7.093, 4.759, 6.18], [6.998, 1.554, 6.191], [3.461, 5.004, 6.982], [7.145, 6.115, 3.145], [4.896, 3.235, 4.713], [5.503, 2.506, 1.445], [6.223, 8.847, 6.624], [6.59, 1.144, 9.17], [0.328, 1.031, 2.633], [5.649, 3.979, 8.684], [8.778, 3.161, 8.101], [6.724, 6.954, 8.501], [8.344, 3.473, 1.415], [9.333, 6.043, 0.059], [0.404, 5.199, 7.142], [6.172, 8.939, 3.856]], "O": [[3.867, 2.118, 5.458], [6.372, 5.361, 7.762], [9.803, 7.487, 1.119], [7.623, 7.787, 7.153], [1.11, 5.555, 3.503], [9.752, 1.045, 4.275], [4.728, 6.625, 0.121], [3.136, 8.755, 9.638], [5.353, 6.142, 2.885], [1.409, 1.677, 6.296], [4.982, 1.27, 0.126], [3.175, 4.816, 1.98], [6.793, 0.161, 5.082], [0.769, 3.795, 8.201], [2.291, 1.958, 0.042], [6.857, 5.833, 4.854], [6.458, 3.151, 5.631], [2.752, 9.694, 4.996], [8.704, 1.865, 6.607], [3.212, 6.572, 7.81], [9.398, 1.855, 9.243], [7.649, 6.933, 0.103], [7.734, 9.633, 9.589], [7.198, 2.15, 1.134], [8.009, 4.895, 2.34], [1.887, 5.025, 6.084], [0.092, 2.639, 1.796], [9.848, 6.559, 8.241], [6.953, 2.774, 8.39], [0.651, 9.404, 9.43], [6.317, 0.539, 7.478], [3.416, 0.525, 7.537], [9.082, 0.1, 1.608], [4.415, 4.886, 5.421], [5.466, 7.959, 5.22], [7.333, 7.955, 2.81], [8.705, 4.479, 6.784], [2.991, 7.019, 4.557], [5.074, 2.885, 3.045], [5.343, 8.075, 8.108], [2.337, 7.32, 1.955], [8.744, 4.276, 9.724], [0.995, 5.171, 0.772], [9.802, 9.378, 6.497], [4.66, 9.195, 2.972], [0.326, 6.793, 5.713], [1.732, 9.76, 2.277], [4.092, 3.802, 8.002], [5.438, 4.087, 0.566]], "Si": [[3.974, 7.52, 8.877], [9.256, 0.376, 9.832], [2.905, 1.043, 6.117], [0.02, 0.965, 5.877], [1.608, 6.178, 4.911], [1.867, 5.725, 2.054]], "Ti": [[2.995, 8.822, 3.437], [1.008, 3.18, 0.062]]}}, "structure_relaxed_by_dft": {"cubic_cell_side_angstrom": 9.882, "positions_angstrom": {"Al": [[4.649, 5.43, 1.407], [1.47, 8.513, 0.89], [9.407, 7.802, 6.976], [4.905, 6.371, 4.614], [3.394, 0.712, 9.236], [8.186, 8.304, 1.235], [7.104, 4.752, 6.167], [6.991, 1.563, 6.214], [3.468, 5.0, 6.97], [7.148, 6.107, 3.134], [4.904, 3.231, 4.706], [5.496, 2.509, 1.435], [6.227, 8.857, 6.622], [6.597, 1.16, 9.189], [0.326, 1.034, 2.65], [5.637, 3.994, 8.682], [8.766, 3.174, 8.115], [6.743, 6.949, 8.472], [8.343, 3.472, 1.401], [9.325, 6.04, 0.079], [0.406, 5.205, 7.137], [6.154, 8.94, 3.876]], "O": [[3.892, 2.105, 5.466], [6.369, 5.361, 7.746], [9.787, 7.504, 1.11], [7.635, 7.792, 7.138], [1.085, 5.568, 3.492], [9.732, 1.031, 4.285], [4.672, 6.585, 0.107], [3.141, 8.748, 9.625], [5.356, 6.127, 2.878], [1.414, 1.692, 6.281], [4.97, 1.27, 0.116], [3.156, 4.798, 2.002], [6.782, 0.156, 5.104], [0.8, 3.812, 8.221], [2.302, 1.97, 0.047], [6.864, 5.837, 4.844], [6.461, 3.151, 5.626], [2.724, 9.718, 4.981], [8.708, 1.85, 6.624], [3.218, 6.582, 7.775], [9.432, 1.879, 9.248], [7.634, 6.937, 0.096], [7.772, 9.654, 9.572], [7.187, 2.144, 1.091], [8.026, 4.907, 2.319], [1.889, 4.993, 6.071], [0.101, 2.638, 1.788], [9.849, 6.557, 8.252], [6.943, 2.78, 8.368], [0.687, 9.444, 9.462], [6.315, 0.536, 7.497], [3.412, 0.511, 7.526], [9.078, 0.113, 1.62], [4.427, 4.882, 5.414], [5.448, 7.953, 5.227], [7.318, 7.968, 2.807], [8.713, 4.469, 6.787], [2.976, 7.01, 4.551], [5.117, 2.87, 3.048], [5.355, 8.061, 8.111], [2.345, 7.307, 1.933], [8.728, 4.283, 9.713], [0.985, 5.182, 0.778], [9.834, 9.377, 6.509], [4.633, 9.195, 2.99], [0.322, 6.76, 5.729], [1.726, 9.756, 2.302], [4.08, 3.81, 8.01], [5.444, 4.085, 0.567]], "Si": [[3.976, 7.508, 8.865], [9.277, 0.399, 9.856], [2.901, 1.059, 6.114], [0.025, 0.968, 5.888], [1.602, 6.155, 4.907], [1.865, 5.727, 2.055]], "Ti": [[2.977, 8.81, 3.472], [1.03, 3.188, 0.069]]}}, "run_times": ["a learned potential's quench at 7 K/ps in LAMMPS, 4 melts to a run, 4 runs (397 to 400 atoms): 2,873 to 3,052 s each on 4 vCPUs (Intel Xeon).", "a learned potential's quench of 6 small cells in LAMMPS (79 atoms): 176 s on 4 vCPUs (AMD EPYC).", "r²SCAN relaxation, 6 runs (76 to 79 atoms): 17 to 47 s each on 16 vCPUs (AMD EPYC, Intel Xeon).", "r²SCAN single point, 6 runs (76 to 79 atoms): 5 to 8 s each on 16 vCPUs (AMD EPYC, Intel Xeon).", "HSE06 single point, 6 runs (76 to 79 atoms): 15 to 28 s each on 16 vCPUs (AMD EPYC, Intel Xeon)."]}